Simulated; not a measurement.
{"formula": "Ba4HfN4", "space_group": "P-1", "property": "orbital make-up of the electronic states", "method": {"name": "r²SCAN, with Löwdin's projections of the states", "program": "our DFT code", "known_error": "In our tests on 61 crystals, our DFT code and VASP agreed within 0.05 eV on a centre and 1 point on a share nine times in ten, but another choice of orbitals often changes a share by 10 to 60% of itself, and typically moves a centre by 0.1 eV, or by 0.3 for an early metal's d and 0.7 for a metal's p."}, "notes": ["Our DFT code projects the states on free atoms' orbitals, made orthogonal by Löwdin's method, and our own script averages over energy, so counts and shares are approximate.", "A shell's centre is the mean energy of the middle 80% of its filled states, over all its element's atoms, and its marks are the means around their 10% and 90% points. Its count includes its share of the bonds, so a formally empty shell has one too.", "What a shell has below the lowest energy that is counted, as in the 2s bands of N, O and F, is left out, so its count can be short.", "Energies are from the valence-band top, and states are counted down to −12 eV, or −17 for Ba 5p. A shell may have gaps between its marks, so its centre is a mean and needn't be a level. Weight in a distant band can pull a mark far out, and the centre too.", "The shares of the highest filled and the lowest empty state are means over any states that are degenerate with them. Those within 0.3 eV can differ, since a flatter band nearby can outweigh that state.", "The rest of the states lies in shells that aren't named, such as most elements' outer s, or in no orbital, as between the atoms. Most metals' empty p shells aren't projected on, so their neighbours' counts and shares take in part of that weight.", "The empty d shell of Ba is projected on for the shares, and not for the counts.", "The d shell of Ba is wide enough to take in part of the neighbours' states, so its weight in the filled states can be too high.", "These states are calculated without spin–orbit coupling, which would split Ba 5p and Hf 5d.", "The remaining notes are on the crystal's structure and ground state.", "The gap in r²SCAN is typically 20 to 30% too narrow, by our tests."], "values": {"filled_shells": {"Ba 5p": {"electrons_per_atom": 5.9, "centre_eV": -12.69, "lower_mark_eV": -14.1, "upper_mark_eV": -11.3}, "Hf 5d": {"electrons_per_atom": 2.5, "centre_eV": -1.95, "lower_mark_eV": -7.5, "upper_mark_eV": -1.2}, "N 2p": {"electrons_per_atom": 4.5, "centre_eV": -1.3, "lower_mark_eV": -2.2, "upper_mark_eV": -0.5}}, "shares_within_0.3_eV_of_the_valence_band_top_percent": {"N 2p": 82, "Ba 5d": 11, "Hf 5d": 1, "the rest": 7}, "shares_within_0.3_eV_of_the_conduction_band_bottom_percent": {"Ba 5d": 70, "N 2p": 8, "Hf 5d": 5, "the rest": 17}, "shares_of_the_highest_filled_state_percent": {"N 2p": 88, "Ba 5d": 6, "Hf 5d": 1, "the rest": 6}, "shares_of_the_lowest_empty_state_percent": {"Ba 5d": 76, "N 2p": 7, "Hf 5d": 7, "the rest": 10}}, "structure": {"cell": {"a": 6.832, "b": 6.849, "c": 9.959, "alpha": 71.66, "beta": 78.72, "gamma": 65.77}, "sites": [["Ba", "2i", 0.2135, 0.477, 0.1189], ["Ba", "2i", 0.2383, 0.9197, 0.3395], ["Ba", "2i", 0.2445, 0.2623, 0.5363], ["Ba", "2i", 0.2829, 0.0068, 0.9381], ["Hf", "2i", 0.279, 0.6589, 0.7424], ["N", "2i", 0.0369, 0.8267, 0.872], ["N", "2i", 0.1118, 0.6789, 0.5807], ["N", "2i", 0.4449, 0.3484, 0.8731], ["N", "2i", 0.4853, 0.8304, 0.6845]], "relaxed_in": "r²SCAN", "starting_structure": "a guess, made by putting other elements into a known structure and scaling its cell"}, "ground_state": {"method": "r²SCAN", "program": "our DFT code", "energy_above_hull_meV_per_atom": 17, "magnetic_order": "none"}, "notes_on_the_results": {"notes": ["The highest energy at which Ba 5p holds most of the states is −11.79 eV, with no empty range between that and the next filled states."]}, "run_times": {"this_property": ["Our DFT code, r²SCAN single point with density of states, 2 runs (18 atoms, 48 k-points, 486-point k-mesh for the density of states): 64 to 72 s each on 16 vCPUs (AMD EPYC).", "Of these, the runs added for the analysis of the shells (methods run: r²SCAN) used 17 vCPU-minutes.", "Of these, the runs added for the analysis of the band edges (methods run: r²SCAN) used 19 vCPU-minutes.", "A calculation may also rest on runs that weren't added for it."]}}